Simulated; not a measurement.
{"formula": "Fe4Co8AlSi3", "space_group": "R-3m", "property": "magnetocrystalline anisotropy and orbital moments", "method": {"name": "r²SCAN with spin–orbit coupling, in the projected form, by second variation, summed by tetrahedra", "program": "dft", "known_error": "On 20 ferromagnetic metals in our tests, given their measured structures and orders, it had the measured easy direction for 16 and the anisotropy constant within a factor of two for 10, but another order can reverse its sign. r²SCAN has no unique form for spins that can tilt. On 60 random magnets with small cells, in the DFT code but with smearing, older PAW data and coarser k-meshes, the spin–orbit part in its multicollinear form, which we trust less, differed from the projected form's by a median of 21%, and had the other sign for 6. In the projected form, second variation came within 10% of self-consistent runs for 56 of the 58 of those that had both."}, "notes": ["The anisotropy is for 0 K, and includes the dipolar energy. We haven't tested the orbital moments against measurements.", "An element's sites are numbered as they come in the structure.", "The remaining notes are on the crystal's structure and ground state.", "r²SCAN can give a metal moments that are too large, or that the real one lacks, and can choose the wrong order."], "structure": {"cell": {"a": 3.97, "c": 38.879}, "sites": [["Fe", "6c", 0, 0, 0.1253], ["Fe", "6c", 0, 0, 0.375], ["Co", "6c", 0, 0, 0.0641], ["Co", "6c", 0, 0, 0.1875], ["Co", "6c", 0, 0, 0.3113], ["Co", "6c", 0, 0, 0.438], ["Al", "3a", 0, 0, 0], ["Si", "3b", 0, 0, 0.5], ["Si", "6c", 0, 0, 0.2499]], "relaxed_in": "r²SCAN", "starting_structure": "a guess, made by putting other elements into another crystal's structure, and relaxing or resizing it with learned potentials"}, "values": {"anisotropy_constant_MJ_per_m3": -0.011, "anisotropy_energy_meV_per_magnetic_atom": -0.001, "easy_plane_at_right_angles_to": "c", "direction_is_clear_of_the_k_point_error": true, "field_that_turns_it_out_of_the_plane_T": 0.018, "spin_magnetisation_T": 1.51, "orbital_moments_μB": {"spins along c": {"Fe1": 0.042, "Fe2": 0.043, "Co1": 0.037, "Co2": 0.038, "Co3": 0.043, "Co4": 0.039, "Al": -0.002}, "spins along a": {"Fe1": 0.042, "Fe2": 0.043, "Co1": 0.04, "Co2": 0.038, "Co3": 0.041, "Co4": 0.038, "Al": -0.002}}}, "ground_state": {"method": "r²SCAN", "program": "dft", "energy_above_hull_meV_per_atom": 0, "magnetic_order": "ferromagnetic"}, "notes_on_the_results": {"notes": ["Spin–orbit coupling is added to the collinear state by second variation. In r²SCAN the spin moments within atomic spheres are Fe1 3.06, Fe2 3.04, Co1 1.47, Co2 1.49, Co3 1.52, Co4 1.47, Al −0.06 μB. The magnetic atoms are taken to be those of Fe1, Fe2, Co1, Co2, Co3 and Co4.", "The spins lie in the plane at right angles to c. Along c they cost 0.0010 meV per magnetic atom more, so K = −0.0108 MJ/m³, to within about 0.0023 from the k-points and how they are summed.", "In meV per magnetic atom, the energy along a less that along c is made of −0.0009 from spin–orbit coupling in second variation with smearing, −0.0001 from removing the smearing and −0.0001 from the dipolar fields between the atoms (without a sample's shape). Half the change in each element's spin–orbit energy is Fe +0.0004, Co −0.0012, Al +0.0000, Si −0.0001. That splits what two elements cause together equally between them, and would add up to the first part if second order were exact.", "Orbital moments are means over a site's atoms, projected on orthogonalised (Löwdin) atomic orbitals, in second variation, and positive where parallel to the atom's spin.", "As a magnet it has no easy axis, and so no magnetic hardness.", "The dipolar part is summed over the spin density of the run without spin–orbit coupling. It leaves out each atom's field on itself, taking an atom to be all the points that lie nearest to it.", "In its projected form, r²SCAN sees the spin density only along the direction that is being tested, so a tilt of the spins away from that direction has no exchange field.", "The finest k-mesh has 2,048 points. The directions' energies are summed on it by tetrahedra, which have no smearing but converge more slowly with the k-mesh. The density, the spin and orbital moments and the elements' shares have a Gaussian smearing of 0.1 eV. The PAW data and the cutoff, of 561 eV, are the defaults of the DFT code."]}, "run_times": {"this_property": ["r²SCAN single point (16 atoms, 256 k-points, spin-polarised): 35 s on 4 vCPUs (Intel Xeon).", "NumPy and SciPy, dipolar sum over the spin density: 10 s on 4 vCPUs (Intel Xeon).", "r²SCAN single point with force-theorem magnetic anisotropy, continued from the converged state, 2 runs (16 atoms, 256 k-points, spin-polarised): 1.9 min and 6.3 min (2,048-point k-mesh for the non-self-consistent bands) on 4 vCPUs (Intel Xeon).", "Together these used 36 vCPU-minutes."]}}